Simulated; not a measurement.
{"formula": "Nb8Au", "space_group": "I4/mmm", "property": "Bader charges", "method": {"name": "r²SCAN, with Bader's analysis of the density", "program": "our DFT code", "known_error": "In our tests on over 100 crystals, our DFT code's and VASP's mean charges of an element differed by 0.01 e in the median, and by about 0.3 e at most, in perchlorates, where our DFT code's match a calculation with all the electrons."}, "notes": ["Sites are numbered by element in the order of the structure's list, and are given only where an element's atoms differ by 0.05 e or more.", "A Bader charge is not an oxidation state: in a salt it's usually smaller, and in an alloy it also counts how the atoms share the space.", "Our own script averages the atoms' charges, and gives any maximum of the density on a bond between two like atoms of a non-metal or metalloid to those atoms.", "Electrons between the atoms, as in an electride, count as an atom's unless the density has a maximum there.", "The values leave out spin–orbit coupling."], "values": {"mean_charges_e": {"Nb": 0.19, "Au": -1.53}, "charges_of_unlike_sites_e": {"Nb1": 0.25, "Nb2": 0.13}, "mean_basin_volumes_Å3": {"Nb": 17.3, "Au": 22.8}}, "structure": {"cell": {"a": 9.737, "c": 3.404}, "sites": [["Nb", "8h", 0.3312, 0.3312, 0], ["Nb", "8i", 0.3315, 0, 0], ["Au", "2a", 0, 0, 0]], "relaxed_in": "r²SCAN", "starting_structure": "a guess, made by putting other elements into another crystal's structure, and relaxing or resizing it with learned potentials"}, "ground_state": {"method": "r²SCAN", "program": "our DFT code", "energy_above_hull_meV_per_atom": 3, "magnetic_order": "none"}, "run_times": {"this_property": ["Our DFT code, r²SCAN single point with Bader charges (9 atoms, 648 k-points): 26 s on 4 vCPUs (AMD EPYC)."]}}